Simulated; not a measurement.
{"series": "Ordered monolayers: R = benzyl; bare α-Al₂O₃(0001); 3.41 molecules per nm²", "what_changes": "the head", "about": "These values are gathered from the members' own records, and the series may have further members that aren't given here. A pair of members is compared in the methods that have both. The methods disagree on it if two put it in opposite orders, each by more than any stated margin, and it's otherwise too close to tell if one is within that margin. Signs are counted likewise. A percentage is null where the mean size is within the margin. Agreement between methods doesn't show that they're right.", "quantities": [{"quantity": "the energy of the equation, per molecule, in eV", "methods_and_checks": ["Plane-wave PAW DFT in VASP 6.6.1, at 0 K with no vibrations. rev-vdW-DF2 relaxed the structures, and r²SCAN+rVV10, optB88-vdW and BEEF-vdW are single points on those. These calculations missed our marks against measured monolayers, as their changes of work function are off by 69 to 87%, mostly too negative, and their energies are unchecked. A second, harder search of 55 random layers found a packing over 0.1 eV lower for 3 of them, by up to 0.3 eV (16%). It moved their changes of work function, which depend strongly on the packing, by about 0.14 eV (12%) on average, and by up to 1.6 eV."], "members": [{"member": "R–COOH → RCOO* + H*", "rev-vdW-DF2": -2.7, "r²SCAN+rVV10": -2.89, "optB88-vdW": -3.0, "BEEF-vdW": -2.3}, {"member": "R–PO(OH)₂ → RPO₃H* + H*", "note": "Protons moved as it relaxed. In each cell the molecules have given 3 to the face, where by the equation they give 2. The values are of the relaxed structure. One of the face's Al has moved by 1.9 Å under the layer, and the values include that change of the face.", "rev-vdW-DF2": -4.01, "r²SCAN+rVV10": -4.25, "optB88-vdW": -4.35, "BEEF-vdW": -3.56}, {"member": "R–SH → RS* + H*", "rev-vdW-DF2": -2.0, "r²SCAN+rVV10": -2.16, "optB88-vdW": -2.22, "BEEF-vdW": -1.59}], "agreement": {"margin": 0.1, "all methods": {"on_each_member's_sign": {"agree": 3, "disagree": 0}, "on_each_pair's_order": {"agree": 3, "disagree": 0}}, "r²SCAN+rVV10 against rev-vdW-DF2": {"on_each_member's_sign": {"agree": 3, "disagree": 0}, "on_each_pair's_order": {"agree": 3, "disagree": 0}, "mean_difference": -0.197, "mean_absolute_difference_as_percent_of_the_mean_size": 6.8, "mean_absolute_difference_in_changes_between_members_as_percent_of_their_mean_size": 4.0}, "optB88-vdW against rev-vdW-DF2": {"on_each_member's_sign": {"agree": 3, "disagree": 0}, "on_each_pair's_order": {"agree": 3, "disagree": 0}, "mean_difference": -0.287, "mean_absolute_difference_as_percent_of_the_mean_size": 9.9, "mean_absolute_difference_in_changes_between_members_as_percent_of_their_mean_size": 6.0}, "BEEF-vdW against rev-vdW-DF2": {"on_each_member's_sign": {"agree": 3, "disagree": 0}, "on_each_pair's_order": {"agree": 3, "disagree": 0}, "mean_difference": 0.42, "mean_absolute_difference_as_percent_of_the_mean_size": 14.5, "mean_absolute_difference_in_changes_between_members_as_percent_of_their_mean_size": 2.5}}}, {"quantity": "the change of work function, in eV", "methods_and_checks": ["Plane-wave PAW DFT in VASP 6.6.1, at 0 K with no vibrations. rev-vdW-DF2 relaxed the structures, and r²SCAN+rVV10, optB88-vdW and BEEF-vdW are single points on those. These calculations missed our marks against measured monolayers, as their changes of work function are off by 69 to 87%, mostly too negative, and their energies are unchecked. A second, harder search of 55 random layers found a packing over 0.1 eV lower for 3 of them, by up to 0.3 eV (16%). It moved their changes of work function, which depend strongly on the packing, by about 0.14 eV (12%) on average, and by up to 1.6 eV."], "members": [{"member": "R–COOH → RCOO* + H*", "rev-vdW-DF2": -1.2, "r²SCAN+rVV10": -1.18, "optB88-vdW": -1.21, "BEEF-vdW": -1.13}, {"member": "R–PO(OH)₂ → RPO₃H* + H*", "note": "Protons moved as it relaxed. In each cell the molecules have given 3 to the face, where by the equation they give 2. The values are of the relaxed structure. One of the face's Al has moved by 1.9 Å under the layer, and the values include that change of the face.", "rev-vdW-DF2": -0.26, "r²SCAN+rVV10": -0.17, "optB88-vdW": -0.25, "BEEF-vdW": -0.16}, {"member": "R–SH → RS* + H*", "rev-vdW-DF2": -0.09, "r²SCAN+rVV10": -0.01, "optB88-vdW": -0.09, "BEEF-vdW": -0.02}], "agreement": {"margin": 0.3, "all methods": {"on_each_member's_sign": {"agree": 1, "disagree": 0, "too_close_to_tell": 2}, "on_each_pair's_order": {"agree": 2, "disagree": 0, "too_close_to_tell": 1}}, "r²SCAN+rVV10 against rev-vdW-DF2": {"on_each_member's_sign": {"agree": 1, "disagree": 0, "too_close_to_tell": 2}, "on_each_pair's_order": {"agree": 2, "disagree": 0, "too_close_to_tell": 1}, "mean_difference": 0.0633, "mean_absolute_difference_as_percent_of_the_mean_size": 12.3, "mean_absolute_difference_in_changes_between_members_as_percent_of_their_mean_size": 6.3}, "optB88-vdW against rev-vdW-DF2": {"on_each_member's_sign": {"agree": 1, "disagree": 0, "too_close_to_tell": 2}, "on_each_pair's_order": {"agree": 2, "disagree": 0, "too_close_to_tell": 1}, "mean_difference": 0.0, "mean_absolute_difference_as_percent_of_the_mean_size": 1.3, "mean_absolute_difference_in_changes_between_members_as_percent_of_their_mean_size": 1.8}, "BEEF-vdW against rev-vdW-DF2": {"on_each_member's_sign": {"agree": 1, "disagree": 0, "too_close_to_tell": 2}, "on_each_pair's_order": {"agree": 2, "disagree": 0, "too_close_to_tell": 1}, "mean_difference": 0.08, "mean_absolute_difference_as_percent_of_the_mean_size": 15.5, "mean_absolute_difference_in_changes_between_members_as_percent_of_their_mean_size": 2.7}}}]}